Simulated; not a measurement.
{"series": "Adsorption of ZrCl4 on AlN(0001)", "what_changes": "how the surface is ended", "about": "These values are gathered from the members' own records, and the series may have further members that aren't given here. A pair of members is compared in the methods that have both. The methods disagree on it if two put it in opposite orders, each by more than any stated margin, and it's otherwise too close to tell if one is within that margin. Signs are counted likewise. A percentage is null where the mean size is within the margin. Agreement between methods doesn't show that they're right.", "quantities": [{"quantity": "adsorption energy, in eV", "methods_and_checks": ["Plane-wave PAW DFT, with one adsorbate in a periodic slab's cell. A learned potential proposed the poses, r²SCAN+rVV10 relaxed the best, and the other functionals took its lowest structure, which they relaxed again on metals and left as it was elsewhere, so another form may be lower in them. Each value is for the lowest structure found in which the adsorbate stays whole, counted from the clean slab and the free adsorbate, and is negative for binding. A member that reacted in every start, or in effect in its lowest structure, is missing. Reactions weren't searched for and no barrier was calculated, so a member with no remark on a lower product may be only metastable too. Members can also differ in their cell, as each one's coverage shows, and unlike surfaces in their slab's thickness and in how fully they're ended."], "members": [{"member": "AlN(0001), with three F for every four top Al atoms", "note": "1.0 per nm²; Zr bonded to the surface's F at 2.13 Å, with 5 Al–F bonds of the slab opened; its class is unchecked against measurements", "r²SCAN+rVV10": -3.45, "rev-vdW-DF2": -2.85, "RPBE-D3": -2.83, "HSE06-D3": -3.65, "ωB97M-V": -3.4}, {"member": "AlN(0001), with NH₂ on three in four of the top Al atoms and NH₃ on the rest", "note": "1.0 per nm²; Zr bonded to the surface's N at 2.27 Å, hydrogen-bonded; its class is unchecked against measurements", "r²SCAN+rVV10": -1.73, "rev-vdW-DF2": -1.38, "RPBE-D3": -1.52, "HSE06-D3": -2.01, "ωB97M-V": -1.93}, {"member": "AlN(0001), with OH on three in four of the top Al atoms and H₂O on the rest", "note": "1.0 per nm²; Zr bonded to the surface's O at 2.15 Å, hydrogen-bonded, with 1 Zr–Cl bond much stretched, with 1 O–H bond of the slab opened; counted from a metastable form of the clean slab; its class is unchecked against measurements; its own record has a doubt", "r²SCAN+rVV10": -2.2, "rev-vdW-DF2": -1.83, "RPBE-D3": -1.53, "HSE06-D3": -2.37, "ωB97M-V": -2.3}], "agreement": {"margin": 0.05, "all methods": {"on_each_member's_sign": {"agree": 3, "disagree": 0}, "on_each_pair's_order": {"agree": 2, "disagree": 0, "too_close_to_tell": 1}}, "rev-vdW-DF2 against r²SCAN+rVV10": {"on_each_member's_sign": {"agree": 3, "disagree": 0}, "on_each_pair's_order": {"agree": 3, "disagree": 0}, "mean_difference": 0.44, "mean_absolute_difference_as_percent_of_the_mean_size": 17.9, "mean_absolute_difference_in_changes_between_members_as_percent_of_their_mean_size": 14.5}, "RPBE-D3 against r²SCAN+rVV10": {"on_each_member's_sign": {"agree": 3, "disagree": 0}, "on_each_pair's_order": {"agree": 2, "disagree": 0, "too_close_to_tell": 1}, "mean_difference": 0.5, "mean_absolute_difference_as_percent_of_the_mean_size": 20.3, "mean_absolute_difference_in_changes_between_members_as_percent_of_their_mean_size": 26.7}, "HSE06-D3 against r²SCAN+rVV10": {"on_each_member's_sign": {"agree": 3, "disagree": 0}, "on_each_pair's_order": {"agree": 3, "disagree": 0}, "mean_difference": -0.217, "mean_absolute_difference_as_percent_of_the_mean_size": 8.8, "mean_absolute_difference_in_changes_between_members_as_percent_of_their_mean_size": 6.4}, "ωB97M-V against r²SCAN+rVV10": {"on_each_member's_sign": {"agree": 3, "disagree": 0}, "on_each_pair's_order": {"agree": 3, "disagree": 0}, "mean_difference": -0.0833, "mean_absolute_difference_as_percent_of_the_mean_size": 4.7, "mean_absolute_difference_in_changes_between_members_as_percent_of_their_mean_size": 14.5}}}]}